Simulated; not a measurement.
{"material": "P6₃mc AlN(10-10) on R-3m CuInO₂(01-12)", "family": "junctions of semiconductors and insulators", "design": {"substrate": "CuInO2", "film": "AlN", "fit": 1}, "method": "One abrupt interface between two stoichiometric slabs in vacuum, at 0 K, with the film strained to the substrate. Indices are on the axes of each space group's standard setting. Each crystal was relaxed beforehand in r²SCAN+rVV10 in VASP. The learned potential PET-MAD ranked its faces and endings, and with D3 chose the arrangement, and but for magnetic metals and some other magnets set the film's thinning and inner displacements and each slab's far face, which DFT holds as they are. r²SCAN+rVV10 in our DFT code (PAW, 480 eV, dipole correction) relaxed up to 6 Å on each side of the interface, and the same atoms of each slab alone, for up to three pairs of endings. The values are those of the pair with the highest work of separation less the cost of its two cuts, which is the potential's less what the bare slabs gain in DFT. Band edges are those of the unstrained bulk crystals in HSE06, plus any spin–orbit shift from r²SCAN in VASP, lined up by the atoms' potentials in each slab's middle, and followed to the interface along any field there.", "check_against_measurements": {"summary": "The valence offsets were compared with published measurements on 103 pairs, whatever face was measured, and the conduction offsets on 40, many of them derived from measured gaps. They were 0.91 and 0.93 eV off (root mean square). Half of the valence offsets were within 0.38 eV, but 19 missed by over 1 eV, and the worst by 3.9 eV. Sorted afterwards, those with a face that is said to be made neutral by a partly filled plane, or with a warning of a field, did no better than predicting no change, and those with a gap of over 6 eV were about 1.2 eV off. The work and the dipole are unchecked. About a fifth of the library was added after this comparison: most of its magnets, ordered alloys and semimetals, every crystal of over 24 atoms, and those with Pr, Nd or a noble gas.", "properties": {"valence offset": {"bar": "missed, with a mean error in a change of 0.92 eV, against a bar of 0.35 and 1.76 for predicting no change", "least_change_taken_as_resolved": "0.95 eV"}, "conduction offset": {"bar": "missed, with a mean error in a change of 0.70 eV, against a bar of 0.35 and 1.42 for predicting no change", "least_change_taken_as_resolved": "0.95 eV"}}}, "known_limit": "Our DFT code often warns that a k-mesh, which is shifted off Γ, lacks the crystal's symmetry. For 107 bulk crystals with that warning, the HSE06 gaps were within 0.1 eV of VASP's. Its effect on the slabs is untested.", "warnings": ["Nothing tests how far the two crystals would react in time, or whether this interface could be grown. Other faces, endings or oxygen contents can give very different values."], "caution": "Some of these results are doubtful; see the notes after them.", "substrate": {"formula": "CuInO2", "space_group": "R-3m", "lattice_lengths_A": [3.299, 3.299, 17.358], "face": "(01-12)", "cells_in_the_ending": 1, "outer_planes_before_relaxing": "O, CuIn at 0.6 Å, O at 1.1 Å, O at 2.7 Å", "on_the_relaxed_bare_face": "each element's outermost atom lies at a depth of 0.0 Å for O, 0.6 Å for Cu and 0.6 Å for In", "hse06_gap_eV": 1.69, "r2scan_rvv10_gap_without_spin_orbit_coupling_eV": 0.66, "spin_orbit_coupling_included": true, "bare_ionisation_energy_eV": 5.67, "bare_electron_affinity_eV": 3.98}, "film": {"formula": "AlN", "space_group": "P6_3mc", "lattice_lengths_A": [3.102, 3.102, 4.972], "face": "(10-10)", "cells_in_the_ending": 1, "outer_planes_before_relaxing": "AlN, AlN at 0.9 Å, AlN at 2.7 Å", "on_the_relaxed_bare_face": "each element's outermost atom lies at a depth of 0.0 Å for N and 0.2 Å for Al", "note": "The lattice lengths are the unstrained crystal's, and the bare levels the strained film's.", "hse06_gap_eV": 5.64, "r2scan_rvv10_gap_without_spin_orbit_coupling_eV": 4.88, "spin_orbit_coupling_included": false, "bare_ionisation_energy_eV": 6.83, "bare_electron_affinity_eV": 1.19}, "fit": "4 cells of AlN(10-10) on 3 of CuInO₂(01-12), with [1-210] along [01-1-1], in 60.3 Å² and 220 atoms; the film is strained by −0.5% and −1.8% in the plane and +0.8% along its normal", "values": {"valence_offset_eV": -0.78, "conduction_offset_eV": 3.18, "work_of_separation_J_per_m2": 1.69, "shortest_distance_across_A": 1.81, "interface_dipole_eV": 0.38, "alignment": "straddling (type I), with the lower conduction edge in CuInO₂ and the higher valence edge in CuInO₂"}, "standard_errors": {}, "definitions": {"valence_offset_eV": "The film's valence edge less the substrate's.", "conduction_offset_eV": "The film's conduction edge less the substrate's.", "work_of_separation_J_per_m2": "The energy to part the interface into two relaxed slabs, with the film still strained.", "shortest_distance_across_A": "The shortest distance between an atom of the substrate and one of the film.", "interface_dipole_eV": "How far joining raises the film's levels against the substrate's, from where a common vacuum level puts them."}, "search": ["the learned potential PET-MAD, with D3's dispersion, relaxed 32 placings, and has a work of separation of 1.80 J/m² for this one", "CuInO₂ ends, before relaxing and in one cell of its face, in O, CuIn at 0.6 Å, O at 1.1 Å, O at 2.7 Å", "AlN ends, before relaxing and in one cell of its face, in AlN, AlN at 0.9 Å, AlN at 2.7 Å"], "other_endings": [], "bonding": "shortest distance across 1.81 Å (Al–O, the film's atom first); contacts within 1.17 times their covalent radii and 0.7 Å of both atoms' shortest: Al–O 5.0 per nm² at 1.81–1.86 Å, N–Cu 1.7 per nm² at 1.94 Å, N–In 1.7 per nm² at 2.25 Å, Al–Cu 1.7 per nm² at 2.61 Å, Al–In 1.7 per nm² at 2.91 Å", "structure": {"cell_A": [[0.0, 6.091, 0.0], [-9.898, 0.0, 0.0], [0.0, 0.0, 56.0]], "symbols": "O Cu In O O Cu In O O Cu In O O Cu In O O Cu In O O Cu In O O Cu In O O Cu In O O Cu In O O Cu In O O Cu In O O Cu In O O Cu In O O Cu In O O Cu In O O Cu In O O Cu In O O Cu In O O Cu In O O Cu In O O Cu In O O Cu In O O Cu In O O Cu In O O Cu In O O Cu In O O Cu In O Al N Al N Al N Al N Al N Al N Al N Al N Al N Al N Al N Al N Al N Al N Al N Al N Al N Al N Al N Al N Al N Al N Al N Al N Al N Al N Al N Al N Al N Al N Al N Al N Al N Al N Al N Al N Al N Al N Al N Al N Al N Al N Al N Al N Al N Al N Al N Al N Al N Al N Al N Al N Al N Al N Al N Al N", "substrate_atoms": 108, "positions_from_the_learned_potential_A": [[-3.3, 0.64, 7.26], [-3.3, 5.0, 7.86], [-4.95, 1.77, 7.86], [-3.3, 3.21, 8.29], [-4.95, 1.6, 10.01], [-4.95, 5.95, 10.57], [-3.3, 2.92, 10.47], [-4.95, 4.2, 11.07], [-3.3, 2.47, 12.62], [-3.3, 0.73, 13.19], [-4.95, 3.78, 13.19], [-3.3, 5.08, 13.77], [-4.95, 3.36, 15.34], [-4.95, 1.62, 15.91], [-3.3, 4.67, 15.91], [-4.95, 5.98, 16.48], [-3.3, 4.26, 18.05], [-3.3, 2.52, 18.62], [-4.95, 5.56, 18.62], [-3.3, 0.78, 19.19], [-4.95, 5.15, 20.76], [-4.95, 3.41, 21.34], [-3.3, 0.37, 21.34], [-4.95, 1.67, 21.91], [-3.3, 6.04, 23.48], [-3.3, 4.3, 24.05], [-4.95, 1.26, 24.05], [-6.6, 2.57, 24.62], [-4.92, 0.89, 26.18], [-4.88, 5.19, 26.24], [-3.25, 2.16, 26.79], [-4.92, 3.47, 26.74], [-3.53, 2.26, 28.97], [-6.71, 0.54, 29.95], [-5.14, 3.92, 28.75], [-6.8, 5.25, 28.66], [-0.0, 0.64, 7.26], [-9.9, 5.0, 7.86], [-1.65, 1.77, 7.86], [-9.9, 3.21, 8.29], [-1.65, 1.6, 10.01], [-1.65, 5.95, 10.57], [-0.0, 2.92, 10.47], [-1.65, 4.2, 11.07], [-0.0, 2.47, 12.62], [-0.0, 0.73, 13.19], [-1.65, 3.78, 13.19], [-0.0, 5.08, 13.77], [-1.65, 3.36, 15.34], [-1.65, 1.62, 15.91], [-0.0, 4.67, 15.91], [-1.65, 5.98, 16.48], [-0.0, 4.26, 18.05], [-0.0, 2.52, 18.62], [-1.65, 5.56, 18.62], [-0.0, 0.78, 19.19], [-1.65, 5.15, 20.76], [-1.65, 3.41, 21.34], [-0.0, 0.37, 21.34], [-1.65, 1.67, 21.91], [-0.0, 6.04, 23.48], [-0.0, 4.3, 24.05], [-1.65, 1.26, 24.05], [-3.3, 2.57, 24.62], [-1.63, 0.83, 26.26], [-1.47, 5.18, 26.91], [-0.02, 2.18, 26.77], [-1.58, 3.45, 27.56], [-9.62, 1.99, 29.82], [-3.86, 0.58, 29.65], [-1.78, 3.2, 29.81], [-4.09, 4.91, 30.14], [-6.6, 0.64, 7.26], [-6.6, 5.0, 7.86], [-8.25, 1.77, 7.86], [-6.6, 3.21, 8.29], [-8.25, 1.6, 10.01], [-8.25, 5.95, 10.57], [-6.6, 2.92, 10.47], [-8.25, 4.2, 11.07], [-6.6, 2.47, 12.62], [-6.6, 0.73, 13.19], [-8.25, 3.78, 13.19], [-6.6, 5.08, 13.77], [-8.25, 3.36, 15.34], [-8.25, 1.62, 15.91], [-6.6, 4.67, 15.91], [-8.25, 5.98, 16.48], [-6.6, 4.26, 18.05], [-6.6, 2.52, 18.62], [-8.25, 5.56, 18.62], [-6.6, 0.78, 19.19], [-8.25, 5.15, 20.76], [-8.25, 3.41, 21.34], [-6.6, 0.37, 21.34], [-8.25, 1.67, 21.91], [-6.6, 6.04, 23.48], [-6.6, 4.3, 24.05], [-8.25, 1.26, 24.05], [-9.9, 2.57, 24.62], [-8.3, 0.83, 26.19], [-8.37, 5.19, 26.81], [-6.66, 2.1, 26.75], [-8.36, 3.42, 27.3], [-6.46, 2.27, 28.85], [-9.64, 0.23, 29.24], [-7.97, 3.61, 29.52], [-9.75, 4.59, 29.92], [-7.54, 6.02, 48.53], [-9.29, 6.02, 48.74], [-9.87, 4.5, 47.94], [-1.86, 4.5, 47.86], [-7.43, 4.5, 46.02], [-9.31, 4.5, 46.07], [-9.88, 2.97, 45.16], [-1.88, 2.97, 45.15], [-7.42, 6.02, 43.36], [-9.31, 6.02, 43.37], [-9.89, 4.5, 42.45], [-1.88, 4.5, 42.44], [-7.42, 4.5, 40.65], [-9.31, 4.5, 40.66], [-9.89, 2.97, 39.74], [-1.88, 2.97, 39.73], [-7.42, 6.02, 37.95], [-9.31, 6.02, 37.95], [-9.89, 4.5, 37.04], [-1.88, 4.5, 37.03], [-7.43, 4.49, 35.24], [-9.31, 4.51, 35.24], [-9.89, 2.98, 34.34], [-1.88, 2.97, 34.37], [-7.43, 5.96, 32.49], [-9.3, 6.09, 32.51], [-0.05, 4.56, 31.73], [-1.87, 4.42, 31.69], [-2.6, 6.02, 48.53], [-4.34, 6.02, 48.74], [-4.92, 4.5, 47.94], [-6.81, 4.5, 47.86], [-2.48, 4.5, 46.02], [-4.36, 4.5, 46.07], [-4.93, 2.97, 45.16], [-6.83, 2.97, 45.15], [-2.47, 6.02, 43.36], [-4.36, 6.02, 43.37], [-4.94, 4.5, 42.45], [-6.83, 4.5, 42.44], [-2.47, 4.5, 40.65], [-4.36, 4.5, 40.66], [-4.94, 2.97, 39.74], [-6.83, 2.97, 39.73], [-2.47, 6.02, 37.95], [-4.36, 6.02, 37.95], [-4.94, 4.5, 37.04], [-6.83, 4.5, 37.03], [-2.46, 4.51, 35.24], [-4.35, 4.5, 35.26], [-4.95, 2.99, 34.37], [-6.83, 2.96, 34.33], [-2.45, 6.03, 32.45], [-4.34, 6.03, 32.62], [-4.95, 4.55, 31.7], [-6.83, 4.42, 31.57], [-7.54, 2.97, 48.53], [-9.29, 2.97, 48.74], [-9.87, 1.45, 47.94], [-1.86, 1.45, 47.86], [-7.43, 1.45, 46.02], [-9.31, 1.45, 46.07], [-9.88, 6.02, 45.16], [-1.88, 6.02, 45.15], [-7.42, 2.97, 43.36], [-9.31, 2.97, 43.37], [-9.89, 1.45, 42.45], [-1.88, 1.45, 42.44], [-7.42, 1.45, 40.65], [-9.31, 1.45, 40.66], [-9.89, 6.02, 39.74], [-1.88, 6.02, 39.73], [-7.42, 2.97, 37.95], [-9.31, 2.97, 37.95], [-9.89, 1.45, 37.04], [-1.88, 1.45, 37.03], [-7.42, 1.43, 35.24], [-9.3, 1.46, 35.25], [-9.9, 6.04, 34.32], [-1.88, 6.02, 34.28], [-7.41, 2.95, 32.53], [-9.28, 3.01, 32.54], [-0.03, 1.52, 31.61], [-1.89, 1.51, 31.6], [-2.6, 2.97, 48.53], [-4.34, 2.97, 48.74], [-4.92, 1.45, 47.94], [-6.81, 1.45, 47.86], [-2.48, 1.45, 46.02], [-4.36, 1.45, 46.07], [-4.93, 6.02, 45.16], [-6.83, 6.02, 45.15], [-2.47, 2.97, 43.36], [-4.36, 2.97, 43.37], [-4.94, 1.45, 42.45], [-6.83, 1.45, 42.44], [-2.47, 1.45, 40.65], [-4.36, 1.45, 40.66], [-4.94, 6.02, 39.74], [-6.83, 6.02, 39.73], [-2.47, 2.97, 37.95], [-4.36, 2.97, 37.95], [-4.94, 1.45, 37.04], [-6.83, 1.45, 37.03], [-2.46, 1.44, 35.25], [-4.36, 1.46, 35.26], [-4.96, 6.02, 34.39], [-6.84, 6.0, 34.31], [-2.47, 2.95, 32.61], [-4.36, 3.0, 32.55], [-5.01, 1.45, 31.86], [-6.81, 1.41, 31.66]], "relaxed_positions_A": [[-3.3, 0.64, 7.26], [-3.3, 5.0, 7.86], [-4.95, 1.77, 7.86], [-3.3, 3.21, 8.29], [-4.95, 1.6, 10.01], [-4.95, 5.95, 10.57], [-3.3, 2.92, 10.47], [-4.95, 4.2, 11.07], [-3.3, 2.47, 12.62], [-3.3, 0.73, 13.19], [-4.95, 3.78, 13.19], [-3.3, 5.08, 13.77], [-4.95, 3.36, 15.34], [-4.95, 1.62, 15.91], [-3.3, 4.67, 15.91], [-4.95, 5.98, 16.48], [-3.3, 4.26, 18.05], [-3.3, 2.52, 18.62], [-4.95, 5.56, 18.62], [-3.3, 0.78, 19.19], [-4.95, 5.15, 20.76], [-4.95, 3.41, 21.34], [-3.3, 0.37, 21.34], [-4.95, 1.67, 21.91], [-3.3, 6.04, 23.48], [-3.3, 4.3, 24.05], [-4.95, 1.26, 24.05], [-6.6, 2.57, 24.62], [-4.92, 0.93, 26.19], [-4.86, 5.24, 26.28], [-3.24, 2.19, 26.79], [-4.9, 3.51, 26.75], [-3.52, 2.25, 28.97], [-6.7, 0.55, 29.95], [-5.13, 3.93, 28.76], [-6.8, 5.25, 28.67], [-0.0, 0.64, 7.26], [-9.9, 5.0, 7.86], [-1.65, 1.77, 7.86], [-9.9, 3.21, 8.29], [-1.65, 1.6, 10.01], [-1.65, 5.95, 10.57], [-0.0, 2.92, 10.47], [-1.65, 4.2, 11.07], [0.0, 2.47, 12.62], [0.0, 0.73, 13.19], [-1.65, 3.78, 13.19], [0.0, 5.08, 13.77], [-1.65, 3.36, 15.34], [-1.65, 1.62, 15.91], [0.0, 4.67, 15.91], [-1.65, 5.98, 16.48], [0.0, 4.26, 18.05], [0.0, 2.52, 18.62], [-1.65, 5.56, 18.62], [0.0, 0.78, 19.19], [-1.65, 5.15, 20.76], [-1.65, 3.41, 21.34], [0.0, 0.37, 21.34], [-1.65, 1.67, 21.91], [0.0, 6.04, 23.48], [0.0, 4.3, 24.05], [-1.65, 1.26, 24.05], [-3.3, 2.57, 24.62], [-1.63, 0.85, 26.28], [-1.45, 5.23, 26.97], [-0.02, 2.19, 26.78], [-1.58, 3.47, 27.59], [-9.64, 1.95, 29.84], [-3.89, 0.58, 29.64], [-1.77, 3.2, 29.81], [-4.09, 4.9, 30.17], [-6.6, 0.64, 7.26], [-6.6, 5.0, 7.86], [-8.25, 1.77, 7.86], [-6.6, 3.21, 8.29], [-8.25, 1.6, 10.01], [-8.25, 5.95, 10.57], [-6.6, 2.92, 10.47], [-8.25, 4.2, 11.07], [-6.6, 2.47, 12.62], [-6.6, 0.73, 13.19], [-8.25, 3.78, 13.19], [-6.6, 5.08, 13.77], [-8.25, 3.36, 15.34], [-8.25, 1.62, 15.91], [-6.6, 4.67, 15.91], [-8.25, 5.98, 16.48], [-6.6, 4.26, 18.05], [-6.6, 2.52, 18.62], [-8.25, 5.56, 18.62], [-6.6, 0.78, 19.19], [-8.25, 5.15, 20.76], [-8.25, 3.41, 21.34], [-6.6, 0.37, 21.34], [-8.25, 1.67, 21.91], [-6.6, 6.04, 23.48], [-6.6, 4.3, 24.05], [-8.25, 1.26, 24.05], [-9.9, 2.57, 24.62], [-8.29, 0.85, 26.19], [-8.4, 5.23, 26.84], [-6.66, 2.14, 26.75], [-8.38, 3.45, 27.31], [-6.46, 2.3, 28.85], [-9.65, 0.23, 29.07], [-7.97, 3.62, 29.52], [-9.75, 4.62, 29.94], [-7.55, 6.0, 48.57], [-9.3, 6.0, 48.78], [-9.88, 4.47, 47.97], [-1.87, 4.47, 47.9], [-7.44, 4.47, 46.06], [-9.32, 4.47, 46.11], [-9.89, 2.95, 45.2], [-1.89, 2.95, 45.19], [-7.43, 6.0, 43.4], [-9.32, 6.0, 43.41], [-9.9, 4.47, 42.49], [-1.89, 4.47, 42.48], [-7.43, 4.47, 40.69], [-9.32, 4.47, 40.7], [-9.9, 2.95, 39.78], [-1.89, 2.95, 39.77], [-7.43, 6.0, 37.99], [-9.32, 6.0, 37.99], [-9.9, 4.47, 37.07], [-1.89, 4.47, 37.07], [-7.44, 4.47, 35.27], [-9.32, 4.49, 35.27], [-9.9, 2.96, 34.36], [-1.89, 2.95, 34.4], [-7.43, 5.95, 32.52], [-9.31, 6.07, 32.54], [-0.04, 4.55, 31.73], [-1.87, 4.4, 31.72], [-2.61, 6.0, 48.57], [-4.35, 6.0, 48.78], [-4.93, 4.47, 47.97], [-6.82, 4.47, 47.9], [-2.49, 4.47, 46.06], [-4.37, 4.47, 46.11], [-4.94, 2.95, 45.2], [-6.84, 2.95, 45.19], [-2.48, 6.0, 43.4], [-4.37, 6.0, 43.41], [-4.95, 4.47, 42.49], [-6.84, 4.47, 42.48], [-2.48, 4.47, 40.69], [-4.37, 4.47, 40.7], [-4.95, 2.95, 39.78], [-6.84, 2.95, 39.77], [-2.48, 6.0, 37.99], [-4.37, 6.0, 37.99], [-4.95, 4.47, 37.07], [-6.84, 4.47, 37.07], [-2.47, 4.49, 35.27], [-4.36, 4.47, 35.3], [-4.96, 2.96, 34.39], [-6.84, 2.94, 34.36], [-2.46, 6.01, 32.47], [-4.35, 6.01, 32.66], [-4.96, 4.54, 31.72], [-6.83, 4.4, 31.61], [-7.55, 2.95, 48.57], [-9.3, 2.95, 48.78], [-9.88, 1.43, 47.97], [-1.87, 1.43, 47.9], [-7.44, 1.43, 46.06], [-9.32, 1.43, 46.11], [-9.89, 6.0, 45.2], [-1.89, 6.0, 45.19], [-7.43, 2.95, 43.4], [-9.32, 2.95, 43.41], [-9.9, 1.43, 42.49], [-1.89, 1.43, 42.48], [-7.43, 1.43, 40.69], [-9.32, 1.43, 40.7], [-9.9, 6.0, 39.78], [-1.89, 6.0, 39.77], [-7.43, 2.95, 37.99], [-9.32, 2.95, 37.99], [-9.9, 1.43, 37.07], [-1.89, 1.43, 37.07], [-7.43, 1.41, 35.27], [-9.32, 1.44, 35.28], [-9.91, 6.02, 34.35], [-1.89, 6.0, 34.32], [-7.41, 2.93, 32.55], [-9.29, 2.99, 32.56], [-0.03, 1.5, 31.62], [-1.89, 1.49, 31.63], [-2.61, 2.95, 48.57], [-4.35, 2.95, 48.78], [-4.93, 1.43, 47.97], [-6.82, 1.43, 47.9], [-2.49, 1.43, 46.06], [-4.37, 1.43, 46.11], [-4.94, 6.0, 45.2], [-6.84, 6.0, 45.19], [-2.48, 2.95, 43.4], [-4.37, 2.95, 43.41], [-4.95, 1.43, 42.49], [-6.84, 1.43, 42.48], [-2.48, 1.43, 40.69], [-4.37, 1.43, 40.7], [-4.95, 6.0, 39.78], [-6.84, 6.0, 39.77], [-2.48, 2.95, 37.99], [-4.37, 2.95, 37.99], [-4.95, 1.43, 37.07], [-6.84, 1.43, 37.07], [-2.47, 1.42, 35.28], [-4.37, 1.44, 35.3], [-4.96, 6.0, 34.41], [-6.85, 5.98, 34.35], [-2.48, 2.93, 32.63], [-4.37, 2.98, 32.58], [-5.0, 1.42, 31.84], [-6.81, 1.4, 31.69]], "largest_force_eV_per_A": 0.063}, "notes_on_the_results": {"warnings": ["The joined cell has rearranged, moving an atom of O in CuInO₂ by 1.7 Å, and another search could end elsewhere."]}, "run_times": ["structure search with the learned potential PET-MAD and D3 (220 atoms): 468 s on 16 vCPUs (AMD EPYC).", "r²SCAN+rVV10 potentials and edges of a bulk crystal in our DFT code, 2 runs (4 atoms): 4 to 5 s each on 16 vCPUs (AMD EPYC).", "HSE06 band edges of a bulk crystal in our DFT code, 2 runs (4 atoms): 8 to 9 s each on 16 vCPUs (AMD EPYC, Intel Xeon).", "r²SCAN+rVV10 relaxation of a slab in our DFT code, 3 runs (108 to 220 atoms): 175 to 924 s each on 16 vCPUs (AMD EPYC, Intel Xeon).", "r²SCAN+rVV10 single point of a slab in our DFT code, 3 runs (108 to 220 atoms): 17 to 558 s each on 16 vCPUs (AMD EPYC, Intel Xeon)."]}